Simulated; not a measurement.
{"material": "amorphous Al₇₄Si₂₆ oxide", "family": "silicate, aluminate and oxynitride glasses", "design": {"Al": 74, "Mg": 0, "Sr": 0, "La": 0, "Y": 0, "Sc": 0, "Ta": 0, "Ti": 0, "nitrogen": 0}, "nominal_atomic_percent": {"Al": 28.14, "Si": 9.89, "O": 61.98}, "method": "One small cell of this glass, which a learned potential quenched from the melt. r²SCAN in the DFT code relaxed the atoms without spin, in a cell whose volume the potential had set, and HSE06 was run on the result. A gap lies between a cell's highest filled and lowest empty levels at Γ, so tail and defect states count. The formation energy is from the elements' crystals and O₂ and N₂ molecules, with no correction. The quench is many orders of magnitude faster than any real melt's, and the glass has no hydrogen or pores, so a deposited film may be denser or lighter. This composition may crystallise or unmix when it is really melted.", "check_against_measurements": "None of these values has been checked against measurements.", "atoms_in_the_cell": {"Al": 22, "O": 49, "Si": 8}, "shows_crystalline_order": false, "formation_energy_ev_per_atom": -3.053, "r2scan_gap_ev": 4.758, "hse06_gap_ev": 5.83, "relaxation": {"converged": true, "steps": 6, "energy_change_ev": -0.07, "largest_force_left_ev_per_angstrom": 0.035}, "structure_from_the_learned_potential": {"cubic_cell_side_angstrom": 9.912, "positions_angstrom": {"Al": [[6.7, 6.465, 8.947], [8.088, 5.862, 6.097], [9.589, 5.438, 8.789], [5.766, 6.187, 1.454], [9.691, 0.193, 1.113], [0.574, 8.088, 2.81], [6.435, 8.077, 4.76], [5.713, 5.286, 3.868], [2.575, 9.277, 6.386], [0.677, 3.037, 2.118], [9.372, 2.361, 9.184], [7.07, 1.139, 0.209], [7.712, 4.144, 1.195], [1.91, 7.907, 9.828], [0.496, 2.964, 6.684], [7.869, 3.623, 3.933], [6.805, 0.849, 2.909], [3.32, 4.413, 2.599], [9.369, 8.614, 5.822], [0.705, 5.877, 1.342], [6.82, 9.784, 7.345], [7.412, 8.06, 2.03]], "O": [[0.972, 9.837, 2.581], [3.685, 1.124, 0.007], [1.6, 2.318, 3.395], [4.402, 5.78, 2.413], [3.244, 7.687, 6.415], [7.127, 4.786, 5.075], [6.548, 7.597, 0.505], [2.064, 3.345, 6.101], [8.483, 8.965, 7.475], [8.911, 0.187, 5.013], [8.655, 0.571, 9.328], [8.124, 6.009, 7.917], [4.155, 4.09, 4.272], [3.849, 5.181, 6.625], [9.788, 5.512, 5.771], [7.738, 2.806, 9.895], [3.54, 8.447, 9.48], [6.439, 5.143, 0.207], [0.044, 6.172, 3.049], [9.108, 2.853, 5.435], [2.312, 0.177, 4.891], [8.059, 0.708, 1.729], [9.089, 8.358, 1.749], [5.974, 9.153, 6.013], [0.863, 8.998, 6.989], [1.689, 7.399, 1.606], [3.906, 3.146, 1.616], [3.524, 0.686, 2.638], [6.61, 4.125, 2.678], [5.545, 6.833, 7.728], [0.424, 1.964, 0.739], [2.152, 5.465, 4.497], [0.691, 7.828, 4.638], [1.685, 4.487, 1.814], [3.548, 0.29, 7.485], [0.738, 9.254, 9.561], [8.971, 3.515, 2.572], [9.099, 5.202, 0.579], [5.764, 1.293, 1.527], [1.057, 6.396, 9.324], [7.393, 1.472, 6.896], [6.752, 6.652, 2.902], [8.026, 7.461, 5.347], [5.894, 0.161, 8.905], [0.282, 1.46, 7.729], [5.296, 6.689, 5.054], [9.874, 3.818, 8.185], [6.58, 9.084, 3.28], [7.142, 1.95, 4.23]], "Si": [[4.475, 6.695, 6.53], [4.142, 1.607, 1.458], [3.042, 4.424, 5.46], [9.817, 9.772, 8.18], [2.106, 0.797, 3.454], [4.15, 9.853, 8.914], [8.154, 1.505, 5.496], [0.684, 6.156, 4.548]]}}, "structure_relaxed_by_dft": {"cubic_cell_side_angstrom": 9.912, "positions_angstrom": {"Al": [[6.701, 6.448, 8.926], [8.072, 5.866, 6.092], [9.604, 5.43, 8.789], [5.736, 6.207, 1.411], [9.696, 0.199, 1.112], [0.581, 8.088, 2.806], [6.43, 8.119, 4.811], [5.711, 5.294, 3.838], [2.581, 9.289, 6.391], [0.676, 3.046, 2.111], [9.356, 2.345, 9.187], [7.067, 1.133, 0.236], [7.686, 4.145, 1.194], [1.929, 7.903, 9.819], [0.52, 2.951, 6.699], [7.85, 3.607, 3.919], [6.819, 0.827, 2.936], [3.319, 4.401, 2.573], [9.373, 8.623, 5.832], [0.71, 5.882, 1.325], [6.81, 9.828, 7.359], [7.41, 8.036, 2.018]], "O": [[0.974, 9.839, 2.583], [3.672, 1.09, 0.042], [1.605, 2.328, 3.377], [4.398, 5.777, 2.388], [3.279, 7.711, 6.399], [7.132, 4.793, 5.054], [6.542, 7.604, 0.475], [2.077, 3.335, 6.098], [8.471, 8.986, 7.476], [8.91, 0.19, 5.029], [8.653, 0.56, 9.349], [8.143, 6.012, 7.917], [4.13, 4.097, 4.251], [3.854, 5.193, 6.605], [9.777, 5.527, 5.785], [7.731, 2.794, 9.907], [3.557, 8.429, 9.453], [6.413, 5.141, 0.196], [0.057, 6.19, 3.042], [9.134, 2.843, 5.443], [2.288, 0.206, 4.91], [8.062, 0.703, 1.745], [9.09, 8.344, 1.74], [5.963, 9.2, 6.035], [0.865, 8.985, 7.004], [1.705, 7.399, 1.602], [3.918, 3.135, 1.606], [3.527, 0.687, 2.666], [6.597, 4.089, 2.681], [5.571, 6.819, 7.69], [0.418, 1.964, 0.742], [2.131, 5.473, 4.513], [0.675, 7.832, 4.64], [1.686, 4.491, 1.801], [3.544, 0.306, 7.495], [0.748, 9.25, 9.565], [8.971, 3.529, 2.573], [9.091, 5.197, 0.575], [5.766, 1.282, 1.558], [1.06, 6.394, 9.334], [7.403, 1.503, 6.917], [6.767, 6.599, 2.826], [8.014, 7.472, 5.365], [5.888, 0.171, 8.917], [0.262, 1.443, 7.731], [5.311, 6.709, 5.025], [9.875, 3.803, 8.194], [6.598, 9.05, 3.29], [7.152, 1.935, 4.254]], "Si": [[4.484, 6.695, 6.5], [4.146, 1.597, 1.48], [3.038, 4.425, 5.45], [9.808, 9.757, 8.19], [2.103, 0.803, 3.464], [4.14, 9.859, 8.918], [8.168, 1.517, 5.521], [0.672, 6.16, 4.55]]}}, "run_times": ["a learned potential's quench at 7 K/ps in LAMMPS, 4 melts to a run, 4 runs (397 to 400 atoms): 3,901 to 3,987 s each on 4 vCPUs (AMD EPYC).", "a learned potential's quench of 6 small cells in LAMMPS (79 atoms): 285 s on 4 vCPUs (AMD EPYC).", "r²SCAN relaxation, 6 runs (79 to 84 atoms): 10 to 56 s each on 16 vCPUs (AMD EPYC).", "r²SCAN single point, 6 runs (79 to 84 atoms): 5 to 10 s each on 16 vCPUs (AMD EPYC, Intel Xeon).", "HSE06 single point, 6 runs (79 to 84 atoms): 12 to 25 s each on 16 vCPUs (AMD EPYC, Intel Xeon)."]}